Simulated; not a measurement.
{"formula": "SrYPt2P2", "space_group": "P-3m1", "property": "orbital make-up of the electronic states", "method": {"name": "r²SCAN, with Löwdin's projections of the states", "program": "our DFT code", "known_error": "In our tests on 61 crystals, our DFT code and VASP agreed within 0.05 eV on a centre and 1 point on a share nine times in ten, but another choice of orbitals often changes a share by 10 to 60% of itself, and typically moves a centre by 0.1 eV, or by 0.3 for an early metal's d and 0.7 for a metal's p."}, "notes": ["Our DFT code projects the states on free atoms' orbitals, made orthogonal by Löwdin's method, and our own script averages over energy, so counts and shares are approximate.", "A shell's centre is the mean energy of the middle 80% of its filled states, over all its element's atoms, and its marks are the means around their 10% and 90% points. Its count includes its share of the bonds, so a formally empty shell has one too.", "Energies are from the Fermi level, and states are counted down to −12 eV, or −17 for Y 4d and P 3p. A shell may have gaps between its marks, so its centre is a mean and needn't be a level. Weight in a distant band can pull a mark far out, and the centre too.", "Densities of states are of both spins, and are converged to about 5%, except beside narrow peaks and in dips. Those at the Fermi level are averaged over about 0.1 eV, so beside a steep edge they take in its tail.", "The rest of the states lies in shells that aren't named, such as most elements' outer s, or in no orbital, as between the atoms. Most metals' empty p shells aren't projected on, so their neighbours' counts and shares take in part of that weight.", "The empty d shell of Sr is projected on for the shares, and not for the counts.", "The d shells of Sr and Y are wide enough to take in part of the neighbours' states, so their weight in the filled states and at the Fermi level can be too high.", "These states are calculated without spin–orbit coupling, which would split Pt 5d."], "structure": {"cell": {"a": 4.115, "c": 8.379}, "sites": [["Sr", "1a", 0, 0, 0], ["Y", "1b", 0, 0, 0.5], ["Pt", "2d", "1/3", "2/3", 0.2725], ["P", "2d", "1/3", "2/3", 0.7359]], "relaxed_in": "r²SCAN", "starting_structure": "a guess, made by putting other elements into a structure that a learned potential had relaxed, and scaling its cell"}, "values": {"filled_shells": {"Y 4d": {"electrons_per_atom": 1.9, "centre_eV": -3.27, "lower_mark_eV": null, "upper_mark_eV": -0.6}, "Pt 5d": {"electrons_per_atom": 9.1, "centre_eV": -3.71, "lower_mark_eV": -5.7, "upper_mark_eV": -1.5}, "P 3p": {"electrons_per_atom": 4.0, "centre_eV": -3.73, "lower_mark_eV": -6.3, "upper_mark_eV": -0.7}}, "states_at_the_fermi_level_per_eV_per_atom": 0.18, "mean_states_per_eV_per_atom_in_ranges_from_the_fermi_level": {"−1.5 to 0 eV": 0.56, "−0.3 to 0 eV": 0.24, "0 to 0.3 eV": 0.18, "0 to 1.5 eV": 0.31}, "shares_at_the_fermi_level_percent": {"P 3p": 33, "Pt 5d": 29, "Y 4d": 16, "Sr 4d": 8, "the rest": 13}, "states_at_the_fermi_level_per_eV_per_atom_of_its_element": {"Sr 4d": 0.081, "Y 4d": 0.17, "Pt 5d": 0.15, "P 3p": 0.18}}, "ground_state": {"method": "r²SCAN", "program": "our DFT code", "energy_above_hull_meV_per_atom": 0, "magnetic_order": "none"}, "notes_on_the_results": {"notes": ["Part of Y 4d lies far down, among the s bands, which pull its lower mark down to −8.7 eV, so that isn't given as a value.", "Within 1.5 eV of the Fermi level the density of states, per eV and atom and averaged over about 0.1 eV, is highest (0.84) at −0.70 eV. It stays above half of that from −1.38 to −0.33 eV. Within 1.5 eV of the Fermi level it is lowest (0.18) at +0.10 eV."]}, "run_times": {"this_property": ["Our DFT code, r²SCAN single point with density of states, 2 runs (6 atoms, 500 k-points, 2,592-point k-mesh for the density of states): 11 to 22 s each on 16 vCPUs (Intel Xeon).", "Of these, the runs added for the analysis of the shells (methods run: r²SCAN) used 2.9 vCPU-minutes.", "Of these, the runs added for the analysis of the Fermi level (methods run: r²SCAN) used 5.9 vCPU-minutes.", "A calculation may also rest on runs that weren't added for it."]}}